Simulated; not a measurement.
{"material": "Fd-3m LaMg₂(100) on P4/nmm LaOBr(001)", "family": "metals on semiconductors and insulators", "design": {"substrate": "LaOBr", "film": "LaMg2", "fit": 1}, "method": "One abrupt interface between two stoichiometric slabs in vacuum, at 0 K, with the film strained to the substrate. Indices are on the axes of each space group's standard setting. Each crystal was relaxed beforehand in r²SCAN+rVV10 in VASP. The learned potential PET-MAD ranked its faces and endings, and with D3 chose the arrangement, and but for magnetic metals and some other magnets set the film's thinning and inner displacements and each slab's far face, which DFT holds as they are. r²SCAN+rVV10 in our DFT code (PAW, 480 eV, dipole correction) relaxed up to 6 Å on each side of the interface, and the same atoms of each slab alone, for up to three pairs of endings. The values are those of the pair with the highest work of separation less the cost of its two cuts, which is the potential's less what the bare slabs gain in DFT. Band edges are those of the unstrained bulk crystals in HSE06, plus any spin–orbit shift from r²SCAN in VASP, lined up by the atoms' potentials in each slab's middle, and followed to the interface along any field there.", "check_against_measurements": {"summary": "The barriers were compared with published measurements on 249 pairs, whatever face was measured and with a pair's two barriers related by its measured gap, and were 0.45 eV off for electrons and 0.53 for holes (root mean square), with the largest misses on wide gaps. Their differences between two substrates under one metal beat predicting none, though for electrons only narrowly without the gaps of over 5 eV, but those between two metals on one substrate didn't: they were 0.44 eV off against 0.38, though 70% of those measured at 0.2 eV or more had the right sign. The works were compared with those of 62 pairs, mostly from liquid drops on ceramics or glass and then raised by 28% (the median by which the solid metals' calculated surface energies exceed their liquids' measured surface tensions), and were 0.76 J/m² too high on average, most of all on nitrides, SiC and diamond, and their differences were worse than predicting none (1.04 against 0.54 J/m²). The dipole is unchecked. Where two metals' barriers were calculated to differ by 0.65 eV or more, the measured difference was typically a third of that, so a ranking of metals is the calculation's, and may not hold in real contacts. The 25 electron barriers that were calculated at 0.6 eV or less, with 1.5 eV or more for holes, were 0.5 eV too low on average. About a fifth of the library was added after this comparison: most of its magnets, ordered alloys and semimetals, every crystal of over 24 atoms, and those with Pr, Nd or a noble gas. Eleven electron barriers with those metals, seven of them Cr's, were then 0.77 eV off, or 0.43 without Cr on BN, which was 2.2 eV too low. Three more were stopped unfinished.", "properties": {"electron barrier": {"bar": "missed, with an error in a change of substrate of 0.63 eV, against a bar of 0.40 and 1.31 for predicting no change", "least_change_taken_as_resolved": "0.65 eV"}, "hole barrier": {"bar": "missed, with an error in a change of substrate of 0.80 eV, against a bar of 0.40 and 1.71 for predicting no change", "least_change_taken_as_resolved": "0.8 eV"}}, "failed": {"a barrier's change between two metals on one substrate": "an error of 0.44 eV, against a bar of 0.40 and 0.38 for predicting no change", "work of separation": "an error in a change of 1.04 J/m², against a bar of 0.45 and 0.54 for predicting no change"}}, "known_limit": "Against measurements of liquid metals on crystals with a gap, this method's works of separation did worse than predicting no change. They are those of ideal, clean faces, and can be many times the measured ones, above all on diamond, SiC and nitrides.", "warnings": ["Nothing tests how far the two crystals would react in time, or whether this interface could be grown. Other faces, endings or oxygen contents can give very different values."], "caution": "Some of these results are doubtful; see the notes after them.", "substrate": {"formula": "LaOBr", "space_group": "P4/nmm", "lattice_lengths_A": [4.143, 4.143, 7.401], "face": "(001)", "cells_in_the_ending": 1, "outer_planes_before_relaxing": "Br, La at 1.5 Å, O₂ at 2.7 Å", "on_the_relaxed_bare_face": "each element's outermost atom lies at a depth of 0.0 Å for Br, 1.6 Å for La and 2.8 Å for O", "hse06_gap_eV": 5.02, "r2scan_rvv10_gap_without_spin_orbit_coupling_eV": 4.18, "spin_orbit_coupling_included": true, "bare_ionisation_energy_eV": 7.66, "bare_electron_affinity_eV": 2.64}, "film": {"formula": "LaMg2", "space_group": "Fd-3m", "lattice_lengths_A": [8.759, 8.759, 8.759], "face": "(100)", "cells_in_the_ending": 1, "outer_planes_before_relaxing": "La, Mg₂ at 1.1 Å, La at 2.2 Å", "on_the_relaxed_bare_face": "each element's outermost atom lies at a depth of 0.0 Å for La and 0.8 Å for Mg", "note": "The lattice lengths are the unstrained crystal's, and the bare levels the strained film's.", "bare_work_function_eV": 2.92}, "fit": "4 cells of LaMg₂(100) on 9 of LaOBr(001), with [01-1] along [100], in 154.5 Å² and 234 atoms; the film is strained by +0.4% and +0.4% in the plane and +0.0% along its normal", "values": {"electron_barrier_eV": 0.47, "hole_barrier_eV": 4.55, "work_of_separation_J_per_m2": 0.34, "shortest_distance_across_A": 3.18, "interface_dipole_eV": -0.19}, "standard_errors": {"electron_barrier_eV": 0.2, "hole_barrier_eV": 0.2, "interface_dipole_eV": 0.2}, "definitions": {"electron_barrier_eV": "The substrate's conduction edge less the Fermi level.", "hole_barrier_eV": "The Fermi level less the substrate's valence edge.", "work_of_separation_J_per_m2": "The energy to part the interface into two relaxed slabs, with the film still strained.", "shortest_distance_across_A": "The shortest distance between an atom of the substrate and one of the film.", "interface_dipole_eV": "How far joining raises the film's levels against the substrate's, from where a common vacuum level puts them.", "standard_errors": "Rough allowances for tied endings, a field in a slab, charge in r²SCAN's bands or a semimetal's gap on the k-mesh. They aren't statistical, and leave out the method's own error."}, "search": ["the learned potential PET-MAD, with D3's dispersion, relaxed 30 placings of 3 pairs of endings, and has a work of separation of 0.60 J/m² for this one", "LaOBr ends, before relaxing and in one cell of its face, in Br, La at 1.5 Å, O₂ at 2.7 Å", "LaMg₂ ends, before relaxing and in one cell of its face, in La, Mg₂ at 1.1 Å, La at 2.2 Å"], "other_endings": ["in the same DFT with LaMg₂ ending in Mg₂, La at 1.1 Å, Mg₂ at 2.2 Å, which ranks 0.11 J/m² behind: electron barrier 0.61 eV, hole barrier 4.42 eV, dipole +0.29 eV and work of separation 0.25 J/m², with a bare work function of 3.53 eV for LaMg₂ and Mg–Br nearest across (its joined cell's furthest atom, of La, moved 0.25 Å)", "in the same DFT with LaMg₂ ending in Mg, La at 1.1 Å, Mg₂ at 2.2 Å (the cut goes through a plane of Mg₂, and leaves it partly filled, with Mg), which ranks 0.13 J/m² behind: electron barrier 0.55 eV, hole barrier 4.47 eV, dipole +0.04 eV and work of separation 0.29 J/m², with a bare work function of 3.23 eV for LaMg₂ and Mg–Br nearest across (its joined cell's furthest atom, of Mg, moved 0.50 Å; less sure, for charge in r²SCAN's own bands)"], "bonding": "shortest distance across 3.18 Å (La–Br, the film's atom first); contacts within 1.17 times their covalent radii and 0.7 Å of both atoms' shortest: La–Br 5.2 per nm² at 3.18–3.33 Å", "structure": {"cell_A": [[12.43, 0.0, 0.0], [0.0, 12.43, 0.0], [0.0, 0.0, 48.0]], "symbols": "Br La O O La Br Br La O O La Br Br La O O La Br Br La O O La Br Br La O O La Br Br La O O La Br Br La O O La Br Br La O O La Br Br La O O La Br Br La O O La Br Br La O O La Br Br La O O La Br Br La O O La Br Br La O O La Br Br La O O La Br Br La O O La Br Br La O O La Br Br La O O La Br Br La O O La Br Br La O O La Br Br La O O La Br Br La O O La Br Br La O O La Br Br La O O La Br Br La O O La Br Br La O O La Br Br La O O La Br Mg Mg La Mg Mg La Mg Mg La Mg Mg La Mg Mg La Mg Mg La Mg Mg La Mg Mg La Mg Mg La Mg Mg La Mg Mg La Mg Mg La Mg Mg La Mg Mg La Mg Mg La Mg Mg La Mg Mg La Mg Mg La Mg Mg La Mg Mg La Mg Mg La Mg Mg La Mg Mg La Mg Mg La", "substrate_atoms": 162, "positions_from_the_learned_potential_A": [[2.07, 0.0, 6.73], [0.0, 2.07, 8.32], [0.01, 0.0, 9.52], [2.08, 2.07, 9.52], [2.07, 0.0, 10.72], [0.0, 2.07, 12.21], [2.07, 0.0, 14.24], [0.0, 2.07, 15.73], [0.0, 0.0, 16.92], [2.07, 2.07, 16.92], [2.07, 0.0, 18.12], [0.0, 2.07, 19.61], [2.07, 0.0, 21.64], [0.0, 2.07, 23.04], [0.01, 0.01, 24.29], [2.07, 2.07, 24.32], [2.06, 12.4, 25.43], [0.01, 2.07, 27.25], [2.07, 4.15, 6.73], [0.0, 6.22, 8.32], [0.01, 4.15, 9.52], [2.08, 6.22, 9.52], [2.07, 4.15, 10.72], [0.0, 6.21, 12.21], [2.07, 4.14, 14.24], [0.0, 6.21, 15.73], [0.0, 4.14, 16.92], [2.07, 6.21, 16.92], [2.07, 4.14, 18.12], [0.0, 6.21, 19.61], [2.07, 4.14, 21.64], [0.0, 6.21, 23.01], [0.01, 4.14, 24.29], [2.08, 6.21, 24.27], [2.06, 4.17, 25.43], [12.42, 6.25, 27.09], [2.07, 8.29, 6.73], [0.0, 10.36, 8.32], [0.01, 8.29, 9.52], [2.08, 10.36, 9.52], [2.07, 8.29, 10.72], [0.0, 10.36, 12.21], [2.07, 8.29, 14.24], [0.0, 10.36, 15.73], [0.0, 8.29, 16.92], [2.07, 10.36, 16.92], [2.07, 8.29, 18.12], [0.0, 10.36, 19.61], [2.07, 8.29, 21.64], [0.0, 10.36, 23.01], [0.01, 8.29, 24.24], [2.08, 10.36, 24.27], [2.05, 8.29, 25.4], [12.42, 10.32, 27.09], [6.21, 0.0, 6.73], [4.15, 2.07, 8.32], [4.15, 0.0, 9.52], [6.22, 2.07, 9.52], [6.22, 0.0, 10.72], [4.14, 2.07, 12.21], [6.21, 0.0, 14.24], [4.14, 2.07, 15.73], [4.14, 0.0, 16.92], [6.21, 2.07, 16.92], [6.21, 0.0, 18.12], [4.14, 2.07, 19.61], [6.21, 0.0, 21.64], [4.14, 2.07, 23.06], [4.15, 12.43, 24.33], [6.22, 2.07, 24.35], [6.22, 12.41, 25.44], [4.08, 2.07, 27.2], [6.21, 4.15, 6.73], [4.15, 6.22, 8.32], [4.15, 4.15, 9.52], [6.22, 6.22, 9.52], [6.22, 4.15, 10.72], [4.14, 6.21, 12.21], [6.21, 4.14, 14.24], [4.14, 6.21, 15.73], [4.14, 4.14, 16.92], [6.21, 6.21, 16.92], [6.21, 4.14, 18.12], [4.14, 6.21, 19.61], [6.21, 4.14, 21.64], [4.15, 6.22, 23.03], [4.15, 4.15, 24.33], [6.22, 6.21, 24.3], [6.22, 4.16, 25.44], [4.15, 6.3, 27.15], [6.21, 8.29, 6.73], [4.15, 10.36, 8.32], [4.15, 8.29, 9.52], [6.22, 10.36, 9.52], [6.22, 8.29, 10.72], [4.14, 10.36, 12.21], [6.21, 8.29, 14.24], [4.14, 10.36, 15.73], [4.14, 8.29, 16.92], [6.21, 10.36, 16.92], [6.21, 8.29, 18.12], [4.14, 10.36, 19.61], [6.21, 8.29, 21.64], [4.15, 10.36, 23.03], [4.15, 8.29, 24.27], [6.22, 10.37, 24.3], [6.22, 8.29, 25.41], [4.16, 10.26, 27.15], [10.36, 0.0, 6.73], [8.29, 2.07, 8.32], [8.29, 0.0, 9.52], [10.36, 2.07, 9.52], [10.36, 0.0, 10.72], [8.29, 2.07, 12.21], [10.36, 0.0, 14.24], [8.29, 2.07, 15.73], [8.29, 0.0, 16.92], [10.36, 2.07, 16.92], [10.36, 0.0, 18.12], [8.29, 2.07, 19.61], [10.36, 0.0, 21.64], [8.3, 2.07, 23.06], [8.29, 12.43, 24.33], [10.37, 2.07, 24.32], [10.38, 12.4, 25.42], [8.38, 2.07, 27.21], [10.36, 4.15, 6.73], [8.29, 6.22, 8.32], [8.29, 4.15, 9.52], [10.36, 6.22, 9.52], [10.36, 4.15, 10.72], [8.29, 6.21, 12.21], [10.36, 4.14, 14.24], [8.29, 6.21, 15.73], [8.29, 4.14, 16.92], [10.36, 6.21, 16.92], [10.36, 4.14, 18.12], [8.29, 6.21, 19.61], [10.36, 4.14, 21.64], [8.29, 6.22, 23.03], [8.29, 4.15, 24.33], [10.36, 6.21, 24.27], [10.38, 4.17, 25.43], [8.29, 6.3, 27.15], [10.36, 8.29, 6.73], [8.29, 10.36, 8.32], [8.29, 8.29, 9.52], [10.36, 10.36, 9.52], [10.36, 8.29, 10.72], [8.29, 10.36, 12.21], [10.36, 8.29, 14.24], [8.29, 10.36, 15.73], [8.29, 8.29, 16.92], [10.36, 10.36, 16.92], [10.36, 8.29, 18.12], [8.29, 10.36, 19.61], [10.36, 8.29, 21.64], [8.29, 10.36, 23.02], [8.29, 8.29, 24.27], [10.36, 10.36, 24.27], [10.38, 8.29, 25.4], [8.29, 10.26, 27.15], [9.39, 3.6, 41.26], [9.38, 6.74, 41.27], [0.07, 8.27, 40.24], [10.96, 5.17, 39.22], [1.59, 5.17, 39.22], [9.38, 8.28, 38.25], [0.06, 6.72, 37.06], [0.06, 3.61, 37.06], [9.38, 5.17, 36.0], [1.61, 8.28, 34.91], [10.94, 8.28, 34.91], [0.06, 5.22, 33.82], [9.42, 3.6, 32.76], [9.35, 6.73, 32.74], [0.06, 8.27, 31.72], [10.94, 5.27, 30.63], [1.6, 5.28, 30.64], [8.63, 8.28, 29.64], [3.17, 3.6, 41.26], [3.17, 6.74, 41.27], [6.28, 8.27, 40.24], [4.74, 5.17, 39.22], [7.81, 5.17, 39.22], [3.17, 8.28, 38.25], [6.28, 6.72, 37.06], [6.28, 3.61, 37.06], [3.17, 5.17, 36.0], [7.83, 8.28, 34.91], [4.72, 8.28, 34.91], [6.27, 5.12, 33.79], [3.12, 3.6, 32.75], [3.2, 6.73, 32.74], [6.28, 8.28, 31.63], [4.72, 5.06, 30.66], [7.83, 5.04, 30.66], [3.86, 8.28, 29.64], [9.39, 9.82, 41.26], [9.38, 0.52, 41.27], [0.07, 2.06, 40.24], [10.96, 11.38, 39.22], [1.59, 11.38, 39.22], [9.38, 2.06, 38.25], [0.06, 0.51, 37.06], [0.06, 9.83, 37.06], [9.38, 11.38, 36.0], [1.61, 2.06, 34.91], [10.94, 2.06, 34.91], [0.06, 11.34, 33.83], [9.35, 9.81, 32.74], [9.42, 0.52, 32.76], [0.04, 2.06, 31.75], [10.94, 11.27, 30.64], [1.6, 11.26, 30.64], [10.34, 2.05, 29.69], [3.17, 9.82, 41.26], [3.17, 0.52, 41.27], [6.28, 2.06, 40.24], [4.74, 11.38, 39.22], [7.81, 11.38, 39.22], [3.17, 2.06, 38.25], [6.28, 0.51, 37.06], [6.28, 9.83, 37.06], [3.17, 11.38, 36.0], [7.83, 2.06, 34.91], [4.72, 2.06, 34.91], [6.27, 11.44, 33.79], [3.2, 9.81, 32.74], [3.12, 0.52, 32.75], [6.28, 2.06, 31.75], [4.71, 11.49, 30.66], [7.83, 11.5, 30.66], [2.13, 2.06, 29.67]], "relaxed_positions_A": [[2.07, 0.0, 6.73], [0.0, 2.07, 8.32], [0.01, 0.0, 9.52], [2.08, 2.07, 9.52], [2.07, 0.0, 10.72], [0.0, 2.07, 12.21], [2.07, 0.0, 14.24], [0.0, 2.07, 15.73], [0.0, 0.0, 16.92], [2.07, 2.07, 16.92], [2.07, 0.0, 18.12], [0.0, 2.07, 19.61], [2.07, 0.0, 21.64], [0.0, 2.07, 23.15], [0.0, 0.01, 24.34], [2.07, 2.07, 24.37], [2.06, 12.4, 25.54], [0.01, 2.07, 27.17], [2.07, 4.15, 6.73], [0.0, 6.22, 8.32], [0.01, 4.15, 9.52], [2.08, 6.22, 9.52], [2.07, 4.15, 10.72], [0.0, 6.21, 12.21], [2.07, 4.14, 14.24], [0.0, 6.21, 15.73], [0.0, 4.14, 16.92], [2.07, 6.21, 16.92], [2.07, 4.14, 18.12], [0.0, 6.21, 19.61], [2.07, 4.14, 21.64], [0.0, 6.2, 23.1], [0.0, 4.14, 24.34], [2.08, 6.2, 24.29], [2.06, 4.18, 25.54], [12.43, 6.26, 27.02], [2.07, 8.29, 6.73], [0.0, 10.36, 8.32], [0.01, 8.29, 9.52], [2.08, 10.36, 9.52], [2.07, 8.29, 10.72], [0.0, 10.36, 12.21], [2.07, 8.29, 14.24], [0.0, 10.36, 15.73], [0.0, 8.29, 16.92], [2.07, 10.36, 16.92], [2.07, 8.29, 18.12], [0.0, 10.36, 19.61], [2.07, 8.29, 21.64], [0.0, 10.37, 23.1], [0.0, 8.29, 24.24], [2.08, 10.37, 24.29], [2.05, 8.29, 25.45], [12.43, 10.31, 27.01], [6.21, 0.0, 6.73], [4.15, 2.07, 8.32], [4.15, 0.0, 9.52], [6.22, 2.07, 9.52], [6.22, 0.0, 10.72], [4.14, 2.07, 12.21], [6.21, 0.0, 14.24], [4.14, 2.07, 15.73], [4.14, 0.0, 16.92], [6.21, 2.07, 16.92], [6.21, 0.0, 18.12], [4.14, 2.07, 19.61], [6.21, 0.0, 21.64], [4.14, 2.07, 23.18], [4.15, 12.43, 24.36], [6.22, 2.07, 24.39], [6.22, 12.4, 25.54], [4.12, 2.07, 27.15], [6.21, 4.15, 6.73], [4.15, 6.22, 8.32], [4.15, 4.15, 9.52], [6.22, 6.22, 9.52], [6.22, 4.15, 10.72], [4.14, 6.21, 12.21], [6.21, 4.14, 14.24], [4.14, 6.21, 15.73], [4.14, 4.14, 16.92], [6.21, 6.21, 16.92], [6.21, 4.14, 18.12], [4.14, 6.21, 19.61], [6.21, 4.14, 21.64], [4.15, 6.21, 23.11], [4.15, 4.14, 24.36], [6.22, 6.2, 24.32], [6.22, 4.17, 25.54], [4.15, 6.32, 27.07], [6.21, 8.29, 6.73], [4.15, 10.36, 8.32], [4.15, 8.29, 9.52], [6.22, 10.36, 9.52], [6.22, 8.29, 10.72], [4.14, 10.36, 12.21], [6.21, 8.29, 14.24], [4.14, 10.36, 15.73], [4.14, 8.29, 16.92], [6.21, 10.36, 16.92], [6.21, 8.29, 18.12], [4.14, 10.36, 19.61], [6.21, 8.29, 21.64], [4.15, 10.36, 23.11], [4.15, 8.29, 24.28], [6.22, 10.37, 24.32], [6.22, 8.29, 25.51], [4.15, 10.25, 27.07], [10.36, 0.0, 6.73], [8.29, 2.07, 8.32], [8.29, 0.0, 9.52], [10.36, 2.07, 9.52], [10.36, 0.0, 10.72], [8.29, 2.07, 12.21], [10.36, 0.0, 14.24], [8.29, 2.07, 15.73], [8.29, 0.0, 16.92], [10.36, 2.07, 16.92], [10.36, 0.0, 18.12], [8.29, 2.07, 19.61], [10.36, 0.0, 21.64], [8.3, 2.07, 23.18], [8.28, 12.43, 24.36], [10.36, 2.07, 24.37], [10.37, 12.4, 25.54], [8.33, 2.07, 27.16], [10.36, 4.15, 6.73], [8.29, 6.22, 8.32], [8.29, 4.15, 9.52], [10.36, 6.22, 9.52], [10.36, 4.15, 10.72], [8.29, 6.21, 12.21], [10.36, 4.14, 14.24], [8.29, 6.21, 15.73], [8.29, 4.14, 16.92], [10.36, 6.21, 16.92], [10.36, 4.14, 18.12], [8.29, 6.21, 19.61], [10.36, 4.14, 21.64], [8.28, 6.21, 23.11], [8.28, 4.14, 24.36], [10.36, 6.2, 24.29], [10.37, 4.18, 25.54], [8.29, 6.32, 27.07], [10.36, 8.29, 6.73], [8.29, 10.36, 8.32], [8.29, 8.29, 9.52], [10.36, 10.36, 9.52], [10.36, 8.29, 10.72], [8.29, 10.36, 12.21], [10.36, 8.29, 14.24], [8.29, 10.36, 15.73], [8.29, 8.29, 16.92], [10.36, 10.36, 16.92], [10.36, 8.29, 18.12], [8.29, 10.36, 19.61], [10.36, 8.29, 21.64], [8.28, 10.36, 23.11], [8.29, 8.29, 24.28], [10.35, 10.37, 24.29], [10.38, 8.29, 25.45], [8.29, 10.25, 27.07], [9.37, 3.6, 41.29], [9.37, 6.74, 41.3], [0.05, 8.28, 40.27], [10.94, 5.17, 39.26], [1.57, 5.17, 39.25], [9.36, 8.28, 38.28], [0.05, 6.72, 37.09], [0.04, 3.62, 37.09], [9.36, 5.17, 36.04], [1.6, 8.28, 34.94], [10.92, 8.28, 34.94], [0.04, 5.21, 33.8], [9.4, 3.59, 32.72], [9.33, 6.74, 32.72], [0.04, 8.28, 31.73], [10.94, 5.28, 30.55], [1.57, 5.28, 30.55], [8.84, 8.28, 29.69], [3.15, 3.6, 41.29], [3.15, 6.74, 41.3], [6.26, 8.28, 40.27], [4.73, 5.17, 39.26], [7.79, 5.17, 39.25], [3.15, 8.28, 38.28], [6.26, 6.72, 37.09], [6.26, 3.62, 37.09], [3.15, 5.17, 36.04], [7.81, 8.28, 34.94], [4.7, 8.28, 34.94], [6.26, 5.1, 33.75], [3.11, 3.59, 32.71], [3.18, 6.74, 32.73], [6.26, 8.28, 31.61], [4.72, 5.04, 30.56], [7.8, 5.04, 30.56], [3.65, 8.28, 29.69], [9.37, 9.82, 41.29], [9.37, 0.53, 41.3], [0.05, 2.06, 40.27], [10.94, 11.39, 39.26], [1.57, 11.38, 39.25], [9.36, 2.06, 38.28], [0.05, 0.51, 37.09], [0.04, 9.83, 37.09], [9.36, 11.39, 36.04], [1.6, 2.06, 34.94], [10.92, 2.06, 34.94], [0.04, 11.35, 33.79], [9.33, 9.82, 32.72], [9.4, 0.53, 32.72], [0.03, 2.06, 31.76], [10.94, 11.28, 30.55], [1.57, 11.28, 30.55], [10.31, 2.06, 29.67], [3.15, 9.82, 41.29], [3.15, 0.53, 41.3], [6.26, 2.06, 40.27], [4.73, 11.39, 39.26], [7.79, 11.38, 39.25], [3.15, 2.06, 38.28], [6.26, 0.51, 37.09], [6.26, 9.83, 37.09], [3.15, 11.39, 36.04], [7.81, 2.06, 34.94], [4.7, 2.06, 34.94], [6.26, 11.46, 33.75], [3.18, 9.82, 32.73], [3.11, 0.54, 32.71], [6.26, 2.06, 31.71], [4.72, 11.51, 30.56], [7.8, 11.51, 30.56], [2.16, 2.07, 29.66]], "largest_force_eV_per_A": 0.022}, "notes_on_the_results": {"warnings": ["The Fermi level has reached r²SCAN's own conduction band, whose carriers hold it back, so the barriers are less sure. The edges are read just behind the relaxed atoms."]}, "run_times": ["structure search with the learned potential PET-MAD and D3 (234 atoms): 242 s on 16 vCPUs (AMD EPYC).", "r²SCAN+rVV10 potentials and edges of a bulk crystal in our DFT code (6 atoms): 14 s on 16 vCPUs (Intel Xeon).", "HSE06 band edges of a bulk crystal in our DFT code (6 atoms): 6 s on 16 vCPUs (AMD EPYC).", "r²SCAN+rVV10 relaxation of a slab in our DFT code, 6 runs (72 to 234 atoms): 170 to 1,766 s each on 16 vCPUs (AMD EPYC, Intel Xeon).", "r²SCAN+rVV10 single point of a slab in our DFT code, 4 runs (162 to 234 atoms): 257 to 816 s each on 60 vCPUs (AMD EPYC, Intel Xeon).", "r²SCAN+rVV10 single point of a slab in our DFT code, 3 runs (72 atoms): 119 to 245 s each on 16 vCPUs (AMD EPYC, Intel Xeon).", "r²SCAN+rVV10 relaxation of a slab in our DFT code (234 atoms): 681 s on 60 vCPUs (Intel Xeon).", "r²SCAN+rVV10 relaxation of a slab in our DFT code, with no result as it stopped with an error, 2 runs: 1,877 to 2,391 s each on 16 vCPUs (Intel Xeon)."]}